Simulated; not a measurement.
{"series": "Adsorption of Ru(EtCp)2 on the bare nonpolar faces of hexagonal semiconductors", "what_changes": "the compound", "about": "These values are gathered from the members' own records, and the series may have further members that aren't given here. A pair of members is compared in the methods that have both. The methods disagree on it if two put it in opposite orders, each by more than any stated margin, and it's otherwise too close to tell if one is within that margin. Signs are counted likewise. A percentage is null where the mean size is within the margin. Agreement between methods doesn't show that they're right.", "quantities": [{"quantity": "adsorption energy, in eV", "methods_and_checks": ["Plane-wave PAW DFT, with one adsorbate in a periodic slab's cell. A learned potential proposed the poses, r²SCAN+rVV10 relaxed the best, and the other functionals took its lowest structure, which they relaxed again on metals and left as it was elsewhere, so another form may be lower in them. Each value is for the lowest structure found in which the adsorbate stays whole, counted from the clean slab and the free adsorbate, and is negative for binding. A member that reacted in every start, or in effect in its lowest structure, is missing. Reactions weren't searched for and no barrier was calculated, so a member with no remark on a lower product may be only metastable too. Members can also differ in their cell, as each one's coverage shows, and unlike surfaces in their slab's thickness and in how fully they're ended."], "members": [{"member": "bare AlN(10-10)", "note": "0.6 per nm²; Ru bonded to the surface's Al at 2.63 Å, with 1 Ru–C bond much stretched; its class is unchecked against measurements; its own record has a doubt", "r²SCAN+rVV10": -1.57, "rev-vdW-DF2": -1.47, "RPBE-D3": -1.54, "HSE06-D3": -1.93, "ωB97M-V": -1.54}, {"member": "bare GaN(10-10)", "note": "0.6 per nm²; Ru bonded to the surface's Ga at 2.52 Å, with 1 Ru–C bond much stretched; its class is unchecked against measurements; its own record has a doubt", "r²SCAN+rVV10": -2.0, "rev-vdW-DF2": -1.84, "RPBE-D3": -1.85, "HSE06-D3": -2.21, "ωB97M-V": -1.97}, {"member": "bare wurtzite ZnO(10-10)", "note": "0.5 per nm²; Ru bonded to the surface's Zn at 2.85 Å; its class is unchecked against measurements", "r²SCAN+rVV10": -1.47, "rev-vdW-DF2": -1.15, "RPBE-D3": -1.64, "HSE06-D3": -1.47, "ωB97M-V": -1.45}], "agreement": {"margin": 0.05, "all methods": {"on_each_member's_sign": {"agree": 3, "disagree": 0}, "on_each_pair's_order": {"agree": 2, "disagree": 1}}, "rev-vdW-DF2 against r²SCAN+rVV10": {"on_each_member's_sign": {"agree": 3, "disagree": 0}, "on_each_pair's_order": {"agree": 3, "disagree": 0}, "mean_difference": 0.193, "mean_absolute_difference_as_percent_of_the_mean_size": 11.5, "mean_absolute_difference_in_changes_between_members_as_percent_of_their_mean_size": 41.5}, "RPBE-D3 against r²SCAN+rVV10": {"on_each_member's_sign": {"agree": 3, "disagree": 0}, "on_each_pair's_order": {"agree": 2, "disagree": 1}, "mean_difference": 0.00333, "mean_absolute_difference_as_percent_of_the_mean_size": 6.9, "mean_absolute_difference_in_changes_between_members_as_percent_of_their_mean_size": 60.4}, "HSE06-D3 against r²SCAN+rVV10": {"on_each_member's_sign": {"agree": 3, "disagree": 0}, "on_each_pair's_order": {"agree": 3, "disagree": 0}, "mean_difference": -0.19, "mean_absolute_difference_as_percent_of_the_mean_size": 11.3, "mean_absolute_difference_in_changes_between_members_as_percent_of_their_mean_size": 67.9}, "ωB97M-V against r²SCAN+rVV10": {"on_each_member's_sign": {"agree": 3, "disagree": 0}, "on_each_pair's_order": {"agree": 3, "disagree": 0}, "mean_difference": 0.0267, "mean_absolute_difference_as_percent_of_the_mean_size": 1.6, "mean_absolute_difference_in_changes_between_members_as_percent_of_their_mean_size": 1.9}}}]}